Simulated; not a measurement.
{"formula": "Fr4HgP2", "space_group": "R-3m", "property": "effective masses", "method": {"name": "r²SCAN+rVV10 without spin–orbit coupling or phonons, as the bare bands' conductivity masses, averaged over each edge's carriers at 300 K", "program": "The DFT code and BoltzTraP2 26.3.1"}, "notes": ["A carrier's mass is the harmonic mean over directions.", "The distance to the next band is the least at one k-point, among the states within 0.1 eV of the edge.", "Coordinates of k are in the reciprocal axes of the conventional cell.", "The remaining notes are on the crystal's structure and ground state.", "Nearly all the compounds of Fr from which the hull is built are copies of like elements' compounds, so a missing competing phase is likelier than usual.", "Without spin–orbit coupling, a narrow gap in r²SCAN+rVV10 of a compound of Sb, Te, Hg or Tl can be too wide as well as too narrow."], "caution": "Some of these results are doubtful; see the notes after them.", "structure": {"cell": {"a": 6.241, "c": 28.419}, "sites": [["Fr", "6c", 0, 0, 0.2084], ["Fr", "6c", 0, 0, 0.3797], ["Hg", "3a", 0, 0, 0], ["P", "6c", 0, 0, 0.0842]], "relaxed_in": "r²SCAN+rVV10", "starting_structure": "a guess, made by putting other elements into another crystal's structure, with its cell estimated from like compounds, by learned potentials and a fit to DFT's volumes"}, "values": {"electron_mass_mₑ": 0.26, "electron_density_of_states_mass_mₑ": 0.25, "effective_density_of_conduction_states_at_300_K_per_cm3": 3.2e+18, "conduction_bottom_at": "Γ", "distance_to_the_next_conduction_band_eV": 1.26, "hole_mass_mₑ": 1.1, "hole_masses_by_direction_mₑ": {"in the ab plane": 1.1, "along c": 1.1}, "hole_density_of_states_mass_mₑ": 2.2, "effective_density_of_valence_states_at_300_K_per_cm3": 8e+19, "valence_top_at": "zone-boundary point k = (0.5, 0, 0.5)", "distance_to_the_next_valence_band_eV": 0.31}, "ground_state": {"method": "r²SCAN+rVV10", "program": "dft", "energy_above_hull_meV_per_atom": 0, "magnetic_order": "none"}, "notes_on_the_results": {"notes": ["The gap of these bands, 0.55 eV, is well under HSE06's with spin–orbit coupling, 0.96, so a light band's mass is probably too light."], "on_the_method": {"known_error": "These bands' gap is far from HSE06's, which our tests don't cover, and a light band's mass can then be off by a factor of two or more."}}, "run_times": {"this_property": ["r²SCAN+rVV10 single point with band energies, 2 runs (7 atoms, 108 k-points): 64 s (bands at 28 k-points) and 69 s (bands at 34 k-points) on 4 vCPUs (Intel Xeon).", "r²SCAN+rVV10 single point with band energies, 4 runs (7 atoms, 108 k-points): from 10 s (bands at 138 k-points) to 54 s (bands at 320 k-points) on 16 vCPUs, summing to 2.5 min.", "BoltzTraP2, band interpolation and Boltzmann transport (7 atoms, 3 bands, 332 irreducible k-points): 12 s on 4 vCPUs (AMD EPYC).", "Together these used 50 vCPU-minutes."]}}